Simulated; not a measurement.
{"series": "Local modes of B_Ga–Ga_i in wurtzite GaN, by charge", "what_changes": "the charge", "about": "These values are gathered from the members' own records, and the series may have further members that aren't given here. A pair of members is compared in the methods that have both. The methods disagree on it if two put it in opposite orders, each by more than any stated margin, and it's otherwise too close to tell if one is within that margin. Signs are counted likewise. A percentage is null where the mean size is within the margin. Agreement between methods doesn't show that they're right.", "quantities": [{"quantity": "the harmonic wavenumber of the highest local vibrational mode of the defect's light atoms and their neighbours, in cm⁻¹", "methods_and_checks": ["Plane-wave PAW DFT in VASP, by finite displacements, in cells of 64 to 224 sites. Each method relaxes the defect itself, on one fixed lattice. A mode counts as local only outside the host's phonon bands, so a defect with none may still vibrate faster than one whose mode lies in a gap between them. Another method's value is for the mode that is highest in r²SCAN, though it may not be that method's own highest. It's r²SCAN's value times their ratio, which may be from a smaller cell or fewer k-points. A small v is a vacancy. For modes of heavier atoms, r²SCAN passed a check against 45 measured lines in semiconductors, with none in an oxide. It found no mode for one. Its harmonic values of the rest were 2.0% off on average and 9% at worst, and its changes between defects in one host were 8% off, with the right sign in 269 of the 270 that were over 3%. HSE06 was about 2% off, and PBEsol and RPBE 3 to 4% too low."], "members": [{"member": "0", "note": "In r²SCAN it lies 111% above the host's phonon bands. The light atom with the largest share is B (58%), which is nearest to N at 1.32 Å and Ga at 1.99 Å. Its name may not fit its structure.", "r²SCAN": 1563.0, "HSE06": 1593.0, "PBEsol": 1524.0, "RPBE": 1531.0}, {"member": "+1", "note": "In r²SCAN it lies 143% above the host's phonon bands. The light atom with the largest share is B (62%), which is nearest to N at 1.27 Å and Ga at 1.93 Å. Its name may not fit its structure.", "r²SCAN": 1804.0, "HSE06": 1835.0, "PBEsol": 1745.0, "RPBE": 1750.0}], "agreement": {"margin": 10.0, "all methods": {"on_each_member's_sign": {"agree": 2, "disagree": 0}, "on_each_pair's_order": {"agree": 1, "disagree": 0}}, "HSE06 against r²SCAN": {"on_each_member's_sign": {"agree": 2, "disagree": 0}, "on_each_pair's_order": {"agree": 1, "disagree": 0}, "mean_difference": 30.5, "mean_absolute_difference_as_percent_of_the_mean_size": 1.8, "mean_absolute_difference_in_changes_between_members_as_percent_of_their_mean_size": 0.4}, "PBEsol against r²SCAN": {"on_each_member's_sign": {"agree": 2, "disagree": 0}, "on_each_pair's_order": {"agree": 1, "disagree": 0}, "mean_difference": -49.0, "mean_absolute_difference_as_percent_of_the_mean_size": 2.9, "mean_absolute_difference_in_changes_between_members_as_percent_of_their_mean_size": 8.3}, "RPBE against r²SCAN": {"on_each_member's_sign": {"agree": 2, "disagree": 0}, "on_each_pair's_order": {"agree": 1, "disagree": 0}, "mean_difference": -43.0, "mean_absolute_difference_as_percent_of_the_mean_size": 2.6, "mean_absolute_difference_in_changes_between_members_as_percent_of_their_mean_size": 9.1}}}]}